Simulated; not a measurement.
{"series": "Adsorption of the compounds SiX4 on bare β-Ga₂O₃(010), beyond DFT", "what_changes": "the ligands", "about": "These values are gathered from the members' own records, and the series may have further members that aren't given here. A pair of members is compared in the methods that have both. The methods disagree on it if two put it in opposite orders, each by more than any stated margin, and it's otherwise too close to tell if one is within that margin. Signs are counted likewise. A percentage is null where the mean size is within the margin. Agreement between methods doesn't show that they're right.", "quantities": [{"quantity": "adsorption energy, in eV", "methods_and_checks": ["Plane-wave PAW DFT, with one adsorbate in a periodic slab's cell. A learned potential proposed the poses, r²SCAN+rVV10 relaxed the best, and the other functionals took its lowest structure, which they relaxed again on metals and left as it was elsewhere, so another form may be lower in them. Each value is for the lowest structure found in which the adsorbate stays whole, counted from the clean slab and the free adsorbate, and is negative for binding. A member that reacted in every start, or in effect in its lowest structure, is missing. Reactions weren't searched for and no barrier was calculated, so a member with no remark on a lower product may be only metastable too. Members can also differ in their cell, as each one's coverage shows, and unlike surfaces in their slab's thickness and in how fully they're ended. The methods beyond DFT are single points on r²SCAN+rVV10's structures. The RPA takes the whole slab and PBEsol's orbitals, and rSE adds renormalised single excitations. A CCSD(T)-corrected value is RPA+rSE's on the slab, or failing that r²SCAN+rVV10's, plus CCSD(T)'s difference from it on a capped cluster."], "members": [{"member": "SiH4", "note": "0.7 per nm²; Si bonded to the surface's O at 1.82 Å, with 2 Si–H bonds much stretched; counted from a metastable form of the clean slab; the search also met a lower product of a reaction, at -2.41 eV in r²SCAN+rVV10; in r²SCAN+rVV10 its class is unchecked against measurements; its own record has a doubt; in RPA+rSE its class is unchecked against measurements", "RPA+rSE": -1.21, "RPA": -1.07, "r²SCAN+rVV10": -1.54, "rev-vdW-DF2": -1.18, "RPBE-D3": -0.95, "HSE06-D3": -1.6, "ωB97M-V": -1.42}, {"member": "SiCl4", "note": "0.7 per nm²; Si bonded to the surface's O at 1.80 Å; counted from a metastable form of the clean slab; the search also met a lower product of a reaction, at -5.22 eV in r²SCAN+rVV10; in r²SCAN+rVV10 its class is unchecked against measurements; in RPA+rSE its class is unchecked against measurements", "RPA+rSE": -2.07, "RPA": -1.72, "r²SCAN+rVV10": -2.14, "rev-vdW-DF2": -1.81, "RPBE-D3": -1.36, "HSE06-D3": -2.28, "ωB97M-V": -2.26}], "agreement": {"margin": 0.05, "all methods": {"on_each_member's_sign": {"agree": 2, "disagree": 0}, "on_each_pair's_order": {"agree": 1, "disagree": 0}}, "RPA against RPA+rSE": {"on_each_member's_sign": {"agree": 2, "disagree": 0}, "on_each_pair's_order": {"agree": 1, "disagree": 0}, "mean_difference": 0.245, "mean_absolute_difference_as_percent_of_the_mean_size": 14.9, "mean_absolute_difference_in_changes_between_members_as_percent_of_their_mean_size": 24.4}, "r²SCAN+rVV10 against RPA+rSE": {"on_each_member's_sign": {"agree": 2, "disagree": 0}, "on_each_pair's_order": {"agree": 1, "disagree": 0}, "mean_difference": -0.2, "mean_absolute_difference_as_percent_of_the_mean_size": 12.2, "mean_absolute_difference_in_changes_between_members_as_percent_of_their_mean_size": 30.2}, "rev-vdW-DF2 against RPA+rSE": {"on_each_member's_sign": {"agree": 2, "disagree": 0}, "on_each_pair's_order": {"agree": 1, "disagree": 0}, "mean_difference": 0.145, "mean_absolute_difference_as_percent_of_the_mean_size": 8.8, "mean_absolute_difference_in_changes_between_members_as_percent_of_their_mean_size": 26.7}, "RPBE-D3 against RPA+rSE": {"on_each_member's_sign": {"agree": 2, "disagree": 0}, "on_each_pair's_order": {"agree": 1, "disagree": 0}, "mean_difference": 0.485, "mean_absolute_difference_as_percent_of_the_mean_size": 29.6, "mean_absolute_difference_in_changes_between_members_as_percent_of_their_mean_size": 52.3}, "HSE06-D3 against RPA+rSE": {"on_each_member's_sign": {"agree": 2, "disagree": 0}, "on_each_pair's_order": {"agree": 1, "disagree": 0}, "mean_difference": -0.3, "mean_absolute_difference_as_percent_of_the_mean_size": 18.3, "mean_absolute_difference_in_changes_between_members_as_percent_of_their_mean_size": 20.9}, "ωB97M-V against RPA+rSE": {"on_each_member's_sign": {"agree": 2, "disagree": 0}, "on_each_pair's_order": {"agree": 1, "disagree": 0}, "mean_difference": -0.2, "mean_absolute_difference_as_percent_of_the_mean_size": 12.2, "mean_absolute_difference_in_changes_between_members_as_percent_of_their_mean_size": 2.3}}}]}